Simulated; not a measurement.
{"material": "P6₃/m Si₃N₄(0001) on Fm-3m CeO₂(111)", "family": "junctions of semiconductors and insulators", "design": {"substrate": "CeO2", "film": "Si3N4", "fit": 1}, "method": "One abrupt interface between two stoichiometric slabs in vacuum, at 0 K, with the film strained to the substrate. Indices are on the axes of each space group's standard setting. Each crystal was relaxed beforehand in r²SCAN+rVV10 in VASP. The learned potential PET-MAD ranked its faces and endings, and with D3 chose the arrangement, and but for magnetic metals and some other magnets set the film's thinning and inner displacements and each slab's far face, which DFT holds as they are. r²SCAN+rVV10 in our DFT code (PAW, 480 eV, dipole correction) relaxed up to 6 Å on each side of the interface, and the same atoms of each slab alone, for up to three pairs of endings. The values are those of the pair with the highest work of separation less the cost of its two cuts, which is the potential's less what the bare slabs gain in DFT. Band edges are those of the unstrained bulk crystals in HSE06, plus any spin–orbit shift from r²SCAN in VASP, lined up by the atoms' potentials in each slab's middle, and followed to the interface along any field there.", "check_against_measurements": {"summary": "The valence offsets were compared with published measurements on 103 pairs, whatever face was measured, and the conduction offsets on 40, many of them derived from measured gaps. They were 0.91 and 0.93 eV off (root mean square). Half of the valence offsets were within 0.38 eV, but 19 missed by over 1 eV, and the worst by 3.9 eV. Sorted afterwards, those with a face that is said to be made neutral by a partly filled plane, or with a warning of a field, did no better than predicting no change, and those with a gap of over 6 eV were about 1.2 eV off. The work and the dipole are unchecked. About a fifth of the library was added after this comparison: most of its magnets, ordered alloys and semimetals, every crystal of over 24 atoms, and those with Pr, Nd or a noble gas.", "properties": {"valence offset": {"bar": "missed, with a mean error in a change of 0.92 eV, against a bar of 0.35 and 1.76 for predicting no change", "least_change_taken_as_resolved": "0.95 eV"}, "conduction offset": {"bar": "missed, with a mean error in a change of 0.70 eV, against a bar of 0.35 and 1.42 for predicting no change", "least_change_taken_as_resolved": "0.95 eV"}}}, "warnings": ["Nothing tests how far the two crystals would react in time, or whether this interface could be grown. Other faces, endings or oxygen contents can give very different values."], "substrate": {"formula": "CeO2", "space_group": "Fm-3m", "lattice_lengths_A": [5.422, 5.422, 5.422], "face": "(111)", "cells_in_the_ending": 1, "outer_planes_before_relaxing": "O, Ce at 0.8 Å, O at 1.6 Å", "on_the_relaxed_bare_face": "each element's outermost atom lies at a depth of 0.0 Å for O and 0.8 Å for Ce", "hse06_gap_eV": 3.48, "r2scan_rvv10_gap_without_spin_orbit_coupling_eV": 2.23, "spin_orbit_coupling_included": true, "bare_ionisation_energy_eV": 7.22, "bare_electron_affinity_eV": 3.74}, "film": {"formula": "Si3N4", "space_group": "P6_3/m", "lattice_lengths_A": [7.597, 7.597, 2.903], "face": "(0001)", "cells_in_the_ending": 1, "outer_planes_before_relaxing": "Si₃N₄, Si₃N₄ at 1.5 Å, Si₃N₄ at 2.9 Å", "on_the_relaxed_bare_face": "each element's outermost atom lies at a depth of 0.0 Å for N and 0.5 Å for Si", "note": "The lattice lengths are the unstrained crystal's, and the bare levels the strained film's.", "hse06_gap_eV": 5.79, "r2scan_rvv10_gap_without_spin_orbit_coupling_eV": 4.97, "spin_orbit_coupling_included": false, "bare_ionisation_energy_eV": 6.87, "bare_electron_affinity_eV": 1.08}, "fit": "1 cell of Si₃N₄(0001) on 4 of CeO₂(111), with [2-1-10] along [10-1], in 50.9 Å² and 163 atoms; the film is strained by +0.9% and +0.9% in the plane and −0.2% along its normal", "values": {"valence_offset_eV": 1.92, "conduction_offset_eV": 4.23, "work_of_separation_J_per_m2": 3.1, "shortest_distance_across_A": 1.66, "interface_dipole_eV": 1.57, "alignment": "staggered (type II), with the lower conduction edge in CeO₂ and the higher valence edge in Si₃N₄"}, "standard_errors": {}, "definitions": {"valence_offset_eV": "The film's valence edge less the substrate's.", "conduction_offset_eV": "The film's conduction edge less the substrate's.", "work_of_separation_J_per_m2": "The energy to part the interface into two relaxed slabs, with the film still strained.", "shortest_distance_across_A": "The shortest distance between an atom of the substrate and one of the film.", "interface_dipole_eV": "How far joining raises the film's levels against the substrate's, from where a common vacuum level puts them."}, "search": ["the learned potential PET-MAD, with D3's dispersion, relaxed 32 placings, and has a work of separation of 3.31 J/m² for this one", "CeO₂ ends, before relaxing and in one cell of its face, in O, Ce at 0.8 Å, O at 1.6 Å", "Si₃N₄ ends, before relaxing and in one cell of its face, in Si₃N₄, Si₃N₄ at 1.5 Å, Si₃N₄ at 2.9 Å"], "other_endings": [], "bonding": "shortest distance across 1.66 Å (Si–O, the film's atom first); contacts within 1.17 times their covalent radii and 0.7 Å of both atoms' shortest: Si–O 5.9 per nm² at 1.66 Å, N–Ce 7.9 per nm² at 2.47–2.57 Å", "structure": {"cell_A": [[7.668, 0.0, 0.0], [-3.834, 6.641, 0.0], [0.0, 0.0, 50.4]], "symbols": "O Ce O O Ce O O Ce O O Ce O O Ce O O Ce O O Ce O O Ce O O Ce O O Ce O O Ce O O Ce O O Ce O O Ce O O Ce O O Ce O O Ce O O Ce O O Ce O O Ce O O Ce O O Ce O O Ce O O Ce O Si Si Si N N N N Si Si Si N N N N Si Si Si N N N N Si Si Si N N N N Si Si Si N N N N Si Si Si N N N N Si Si Si N N N N Si Si Si N N N N Si Si Si N N N N Si Si Si N N N N Si Si Si N N N N Si Si Si N N N N Si Si Si N N N N", "substrate_atoms": 72, "positions_from_the_learned_potential_A": [[0.0, 0.0, 7.0], [1.92, 1.11, 7.75], [0.0, 2.21, 8.55], [1.92, 1.11, 10.07], [-0.0, 2.22, 10.87], [3.83, 6.64, 11.64], [0.0, 2.21, 13.2], [-0.0, 0.0, 13.99], [1.92, 1.11, 14.77], [-0.0, 0.0, 16.33], [1.92, 1.11, 17.12], [0.0, 2.21, 17.9], [1.92, 1.11, 19.45], [0.01, 2.2, 20.21], [-3.81, 6.62, 21.08], [-0.14, 2.19, 22.56], [-0.02, 0.14, 23.46], [1.91, 1.11, 23.91], [-1.91, 3.32, 7.0], [0.0, 4.43, 7.75], [-1.92, 5.54, 8.55], [0.0, 4.43, 10.07], [-1.92, 5.54, 10.87], [5.75, 3.32, 11.64], [-1.92, 5.53, 13.2], [5.75, 3.32, 13.99], [0.0, 4.43, 14.77], [5.75, 3.32, 16.33], [0.0, 4.43, 17.12], [-1.92, 5.53, 17.9], [0.02, 4.44, 19.47], [-1.91, 5.55, 20.21], [5.75, 3.32, 20.94], [-1.82, 5.42, 22.56], [5.75, 3.32, 23.18], [0.15, 3.97, 24.37], [3.84, 0.0, 7.0], [5.75, 1.11, 7.75], [3.84, 2.21, 8.55], [5.75, 1.11, 10.07], [3.83, 2.22, 10.87], [0.0, 6.64, 11.64], [3.83, 2.21, 13.2], [3.83, 0.0, 13.99], [5.75, 1.11, 14.77], [3.83, 0.0, 16.33], [5.75, 1.11, 17.12], [3.83, 2.21, 17.9], [5.76, 1.08, 19.47], [3.82, 2.21, 20.21], [3.84, 0.03, 21.08], [3.88, 2.35, 22.56], [-0.11, 6.55, 23.46], [5.28, 1.2, 24.37], [1.92, 3.32, 7.0], [3.84, 4.43, 7.75], [1.92, 5.54, 8.55], [3.84, 4.43, 10.07], [1.92, 5.54, 10.87], [1.92, 3.32, 11.64], [1.92, 5.53, 13.2], [1.92, 3.32, 13.99], [3.83, 4.43, 14.77], [1.92, 3.32, 16.33], [3.83, 4.43, 17.12], [1.92, 5.53, 17.9], [3.81, 4.43, 19.47], [1.92, 5.53, 20.29], [1.89, 3.31, 21.08], [1.91, 5.53, 22.76], [2.05, 3.27, 23.46], [4.15, 4.78, 24.37], [4.27, 4.12, 42.94], [-0.48, 4.2, 42.95], [5.8, 1.63, 42.95], [5.75, 3.32, 43.4], [2.91, 3.32, 43.21], [-0.5, 5.78, 43.22], [-0.49, 0.87, 43.21], [3.32, 0.08, 41.83], [0.34, 0.4, 41.83], [2.1, 2.83, 41.83], [1.92, 1.1, 41.78], [4.71, 1.17, 41.73], [4.42, 5.29, 41.73], [0.46, 3.48, 41.73], [4.33, 4.35, 40.26], [-0.31, 4.04, 40.26], [5.57, 1.57, 40.26], [5.75, 3.32, 40.32], [2.9, 3.36, 40.31], [-0.46, 5.77, 40.31], [7.15, 0.83, 40.31], [3.31, 0.07, 38.86], [0.32, 0.42, 38.85], [2.12, 2.83, 38.85], [1.92, 1.1, 38.85], [4.72, 1.1, 38.84], [4.35, 5.32, 38.84], [0.52, 3.53, 38.84], [4.36, 4.36, 37.4], [-0.32, 4.0, 37.4], [5.55, 1.59, 37.41], [5.75, 3.32, 37.4], [2.94, 3.34, 37.4], [-0.49, 5.74, 37.41], [7.14, 0.87, 37.4], [3.31, 0.06, 35.96], [0.32, 0.42, 35.95], [2.12, 2.83, 35.95], [1.92, 1.1, 35.96], [4.73, 1.08, 35.96], [4.33, 5.32, 35.95], [0.53, 3.55, 35.96], [4.36, 4.36, 34.51], [-0.32, 4.0, 34.51], [5.55, 1.59, 34.51], [5.75, 3.32, 34.51], [2.94, 3.34, 34.51], [-0.49, 5.74, 34.51], [7.14, 0.87, 34.51], [3.31, 0.06, 33.06], [0.32, 0.42, 33.06], [2.12, 2.83, 33.06], [1.92, 1.1, 33.06], [4.73, 1.08, 33.06], [4.33, 5.32, 33.06], [0.53, 3.55, 33.06], [4.36, 4.36, 31.61], [-0.32, 4.0, 31.61], [5.55, 1.59, 31.61], [5.75, 3.32, 31.61], [2.94, 3.34, 31.61], [-0.49, 5.74, 31.61], [7.14, 0.87, 31.61], [3.32, 0.07, 30.16], [0.32, 0.41, 30.16], [2.11, 2.83, 30.16], [1.92, 1.1, 30.2], [4.73, 1.09, 30.17], [4.34, 5.31, 30.17], [0.52, 3.54, 30.17], [4.33, 4.33, 28.73], [-0.33, 4.04, 28.73], [5.58, 1.58, 28.73], [5.75, 3.32, 28.74], [2.91, 3.33, 28.72], [-0.49, 5.77, 28.73], [7.16, 0.85, 28.72], [3.33, 0.12, 27.25], [0.36, 0.37, 27.24], [2.06, 2.82, 27.24], [1.92, 1.1, 27.34], [4.76, 1.11, 27.28], [4.33, 5.27, 27.28], [0.48, 3.57, 27.28], [4.22, 4.2, 25.91], [-0.39, 4.2, 25.91], [5.74, 1.55, 25.91], [5.75, 3.32, 25.81], [2.85, 3.26, 25.84], [-0.52, 5.86, 25.84], [-0.42, 0.84, 25.85]], "relaxed_positions_A": [[0.0, 0.0, 7.0], [1.92, 1.11, 7.75], [0.0, 2.21, 8.55], [1.92, 1.11, 10.07], [-0.0, 2.22, 10.87], [3.83, 6.64, 11.64], [0.0, 2.21, 13.2], [0.0, 0.0, 13.99], [1.92, 1.11, 14.77], [0.0, 0.0, 16.33], [1.92, 1.11, 17.12], [0.0, 2.21, 17.9], [1.92, 1.11, 19.46], [0.01, 2.2, 20.23], [-3.82, 6.62, 21.08], [-0.14, 2.19, 22.55], [-0.03, 0.14, 23.48], [1.92, 1.11, 23.88], [-1.91, 3.32, 7.0], [0.0, 4.43, 7.75], [-1.92, 5.54, 8.55], [0.0, 4.43, 10.07], [-1.92, 5.54, 10.87], [5.75, 3.32, 11.64], [-1.92, 5.53, 13.2], [5.75, 3.32, 13.99], [0.0, 4.43, 14.77], [5.75, 3.32, 16.33], [0.0, 4.43, 17.12], [-1.92, 5.53, 17.9], [0.02, 4.44, 19.47], [-1.91, 5.55, 20.23], [5.75, 3.32, 20.94], [-1.83, 5.43, 22.55], [5.75, 3.32, 23.21], [0.14, 3.99, 24.35], [3.84, 0.0, 7.0], [5.75, 1.11, 7.75], [3.84, 2.21, 8.55], [5.75, 1.11, 10.07], [3.83, 2.22, 10.87], [0.0, 6.64, 11.64], [3.83, 2.21, 13.2], [3.83, 0.0, 13.99], [5.75, 1.11, 14.77], [3.83, 0.0, 16.33], [5.75, 1.11, 17.12], [3.83, 2.21, 17.9], [5.76, 1.08, 19.47], [3.82, 2.21, 20.23], [3.84, 0.02, 21.08], [3.88, 2.34, 22.55], [-0.11, 6.54, 23.48], [5.3, 1.2, 24.35], [1.92, 3.32, 7.0], [3.84, 4.43, 7.75], [1.92, 5.54, 8.55], [3.84, 4.43, 10.07], [1.92, 5.54, 10.87], [1.92, 3.32, 11.64], [1.92, 5.53, 13.2], [1.92, 3.32, 13.99], [3.83, 4.43, 14.77], [1.92, 3.32, 16.33], [3.83, 4.43, 17.12], [1.92, 5.53, 17.9], [3.81, 4.43, 19.47], [1.92, 5.53, 20.3], [1.9, 3.32, 21.08], [1.92, 5.53, 22.76], [2.06, 3.27, 23.48], [4.14, 4.77, 24.35], [4.26, 4.12, 42.95], [-0.48, 4.21, 42.96], [5.8, 1.64, 42.95], [5.75, 3.32, 43.41], [2.91, 3.32, 43.22], [-0.5, 5.78, 43.22], [-0.49, 0.87, 43.22], [3.32, 0.08, 41.83], [0.34, 0.4, 41.83], [2.1, 2.83, 41.83], [1.92, 1.11, 41.78], [4.71, 1.18, 41.74], [4.41, 5.3, 41.73], [0.46, 3.49, 41.74], [4.33, 4.35, 40.26], [-0.32, 4.04, 40.27], [5.57, 1.57, 40.27], [5.75, 3.32, 40.33], [2.9, 3.36, 40.31], [-0.46, 5.77, 40.31], [7.15, 0.83, 40.31], [3.31, 0.07, 38.86], [0.32, 0.42, 38.86], [2.12, 2.83, 38.86], [1.92, 1.11, 38.85], [4.72, 1.1, 38.85], [4.34, 5.32, 38.84], [0.52, 3.54, 38.85], [4.36, 4.36, 37.41], [-0.32, 4.01, 37.41], [5.55, 1.59, 37.41], [5.75, 3.32, 37.41], [2.94, 3.34, 37.41], [-0.49, 5.74, 37.41], [7.14, 0.88, 37.41], [3.31, 0.06, 35.96], [0.32, 0.42, 35.96], [2.12, 2.83, 35.96], [1.92, 1.1, 35.96], [4.73, 1.08, 35.96], [4.33, 5.32, 35.96], [0.53, 3.55, 35.96], [4.36, 4.36, 34.51], [-0.32, 4.01, 34.51], [5.55, 1.59, 34.51], [5.75, 3.32, 34.51], [2.94, 3.34, 34.51], [-0.49, 5.74, 34.51], [7.14, 0.88, 34.51], [3.31, 0.06, 33.07], [0.32, 0.42, 33.06], [2.12, 2.83, 33.06], [1.92, 1.1, 33.06], [4.73, 1.08, 33.07], [4.33, 5.32, 33.06], [0.53, 3.55, 33.06], [4.36, 4.36, 31.61], [-0.32, 4.01, 31.62], [5.55, 1.59, 31.62], [5.75, 3.32, 31.62], [2.94, 3.34, 31.61], [-0.49, 5.74, 31.62], [7.14, 0.88, 31.62], [3.31, 0.07, 30.17], [0.32, 0.41, 30.17], [2.11, 2.83, 30.17], [1.92, 1.1, 30.19], [4.73, 1.09, 30.17], [4.34, 5.32, 30.17], [0.52, 3.55, 30.17], [4.33, 4.33, 28.73], [-0.33, 4.04, 28.73], [5.58, 1.58, 28.73], [5.75, 3.32, 28.72], [2.91, 3.34, 28.71], [-0.48, 5.77, 28.71], [7.16, 0.85, 28.71], [3.33, 0.13, 27.25], [0.36, 0.37, 27.25], [2.06, 2.82, 27.25], [1.92, 1.11, 27.32], [4.77, 1.11, 27.26], [4.33, 5.27, 27.26], [0.48, 3.57, 27.26], [4.22, 4.2, 25.9], [-0.39, 4.2, 25.9], [5.75, 1.55, 25.9], [5.75, 3.32, 25.78], [2.84, 3.26, 25.82], [-0.51, 5.87, 25.82], [-0.41, 0.83, 25.82]], "largest_force_eV_per_A": 0.013}, "run_times": ["structure search with the learned potential PET-MAD and D3 (163 atoms): 616 s on 16 vCPUs (AMD EPYC).", "r²SCAN+rVV10 potentials and edges of a bulk crystal in our DFT code (3 atoms): 14 s on 16 vCPUs (AMD EPYC).", "HSE06 band edges of a bulk crystal in our DFT code (3 atoms): 74 s on 16 vCPUs (AMD EPYC).", "r²SCAN+rVV10 potentials and edges of a bulk crystal in our DFT code (14 atoms): 7 s on 16 vCPUs (AMD EPYC).", "HSE06 band edges of a bulk crystal in our DFT code (14 atoms): 12 s on 16 vCPUs (AMD EPYC).", "r²SCAN+rVV10 relaxation of a slab in our DFT code, 2 runs (72 to 163 atoms): 618 to 11,779 s each on 16 vCPUs (AMD EPYC).", "r²SCAN+rVV10 single point of a slab in our DFT code, 2 runs (72 to 163 atoms): 206 to 4,128 s each on 16 vCPUs (AMD EPYC).", "r²SCAN+rVV10 relaxation of a slab in our DFT code (91 atoms): 76 s on 16 vCPUs (AMD EPYC).", "r²SCAN+rVV10 single point of a slab in our DFT code (91 atoms): 47 s on 16 vCPUs (Intel Xeon)."]}